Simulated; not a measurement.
{"series": "Adsorption of the hydrogen halides on diamond(111), with one H on each top C atom, beyond DFT", "what_changes": "the halogen", "about": "These values are gathered from the members' own records, and the series may have further members that aren't given here. A pair of members is compared in the methods that have both. The methods disagree on it if two put it in opposite orders, each by more than any stated margin, and it's otherwise too close to tell if one is within that margin. Signs are counted likewise. A percentage is null where the mean size is within the margin. Agreement between methods doesn't show that they're right.", "quantities": [{"quantity": "adsorption energy, in eV", "methods_and_checks": ["Plane-wave PAW DFT, with one adsorbate in a periodic slab's cell. A learned potential proposed the poses, r²SCAN+rVV10 relaxed the best, and the other functionals took its lowest structure, which they relaxed again on metals and left as it was elsewhere, so another form may be lower in them. Each value is for the lowest structure found in which the adsorbate stays whole, counted from the clean slab and the free adsorbate, and is negative for binding. A member that reacted in every start, or in effect in its lowest structure, is missing. Reactions weren't searched for and no barrier was calculated, so a member with no remark on a lower product may be only metastable too. Members can also differ in their cell, as each one's coverage shows, and unlike surfaces in their slab's thickness and in how fully they're ended. The methods beyond DFT are single points on r²SCAN+rVV10's structures. The RPA takes the whole slab and PBEsol's orbitals, and rSE adds renormalised single excitations. A CCSD(T)-corrected value is RPA+rSE's on the slab, or failing that r²SCAN+rVV10's, plus CCSD(T)'s difference from it on a capped cluster."], "members": [{"member": "HF", "note": "1.1 per nm²; no bond to the surface; in r²SCAN+rVV10 its class is unchecked against measurements; in CCSD(T) its class is unchecked against measurements", "CCSD(T)-corrected": -0.07, "RPA+rSE": -0.1, "RPA": -0.03, "r²SCAN+rVV10": -0.13, "rev-vdW-DF2": -0.1, "RPBE-D3": -0.13, "HSE06-D3": -0.11, "ωB97M-V": -0.11}, {"member": "HCl", "note": "1.1 per nm²; no bond to the surface; in r²SCAN+rVV10 its class is unchecked against measurements; in CCSD(T) its class is unchecked against measurements", "CCSD(T)-corrected": -0.11, "RPA+rSE": -0.12, "RPA": -0.07, "r²SCAN+rVV10": -0.14, "rev-vdW-DF2": -0.12, "RPBE-D3": -0.15, "HSE06-D3": -0.16, "ωB97M-V": -0.14}], "agreement": {"margin": 0.05, "all methods": {"on_each_member's_sign": {"agree": 1, "disagree": 0, "too_close_to_tell": 1}, "on_each_pair's_order": {"agree": 0, "disagree": 0, "too_close_to_tell": 1}}, "RPA+rSE against CCSD(T)-corrected": {"on_each_member's_sign": {"agree": 2, "disagree": 0}, "on_each_pair's_order": {"agree": 0, "disagree": 0, "too_close_to_tell": 1}, "mean_difference": -0.02, "mean_absolute_difference_as_percent_of_the_mean_size": 22.2, "mean_absolute_difference_in_changes_between_members_as_percent_of_their_mean_size": null}, "RPA against CCSD(T)-corrected": {"on_each_member's_sign": {"agree": 1, "disagree": 0, "too_close_to_tell": 1}, "on_each_pair's_order": {"agree": 0, "disagree": 0, "too_close_to_tell": 1}, "mean_difference": 0.04, "mean_absolute_difference_as_percent_of_the_mean_size": 44.4, "mean_absolute_difference_in_changes_between_members_as_percent_of_their_mean_size": null}, "r²SCAN+rVV10 against CCSD(T)-corrected": {"on_each_member's_sign": {"agree": 2, "disagree": 0}, "on_each_pair's_order": {"agree": 0, "disagree": 0, "too_close_to_tell": 1}, "mean_difference": -0.045, "mean_absolute_difference_as_percent_of_the_mean_size": 50.0, "mean_absolute_difference_in_changes_between_members_as_percent_of_their_mean_size": null}, "rev-vdW-DF2 against CCSD(T)-corrected": {"on_each_member's_sign": {"agree": 2, "disagree": 0}, "on_each_pair's_order": {"agree": 0, "disagree": 0, "too_close_to_tell": 1}, "mean_difference": -0.02, "mean_absolute_difference_as_percent_of_the_mean_size": 22.2, "mean_absolute_difference_in_changes_between_members_as_percent_of_their_mean_size": null}, "RPBE-D3 against CCSD(T)-corrected": {"on_each_member's_sign": {"agree": 2, "disagree": 0}, "on_each_pair's_order": {"agree": 0, "disagree": 0, "too_close_to_tell": 1}, "mean_difference": -0.05, "mean_absolute_difference_as_percent_of_the_mean_size": 55.6, "mean_absolute_difference_in_changes_between_members_as_percent_of_their_mean_size": null}, "HSE06-D3 against CCSD(T)-corrected": {"on_each_member's_sign": {"agree": 2, "disagree": 0}, "on_each_pair's_order": {"agree": 0, "disagree": 0, "too_close_to_tell": 1}, "mean_difference": -0.045, "mean_absolute_difference_as_percent_of_the_mean_size": 50.0, "mean_absolute_difference_in_changes_between_members_as_percent_of_their_mean_size": null}, "ωB97M-V against CCSD(T)-corrected": {"on_each_member's_sign": {"agree": 2, "disagree": 0}, "on_each_pair's_order": {"agree": 0, "disagree": 0, "too_close_to_tell": 1}, "mean_difference": -0.035, "mean_absolute_difference_as_percent_of_the_mean_size": 38.9, "mean_absolute_difference_in_changes_between_members_as_percent_of_their_mean_size": null}}}]}